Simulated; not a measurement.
{"formula": "ScRu6Ga5", "space_group": "Immm", "property": "magnetic ground state among collinear orders", "method": {"name": "r²SCAN", "program": "dft", "known_error": "On metals with no moment on V to Ni or in an f shell in our tests, it told rightly whether a magnet has a net moment or is an antiferromagnet in 4 of 7, gave moments to 7 of 18 that have no magnetic order, and made weak magnets' moments several times too large. Its competing phases and elements may have used any of our builds. Put on one zero, their energies agreed within 0.13 meV per atom in nine of ten, but about one magnetic run in fifty ended in another state."}, "notes": ["The moments are spins alone, and a site's is that within a sphere whose radius is about 0.4 of its atom's shortest bond.", "A label such as Ru1 counts that element's sites, in the structure's order."], "caution": "Some of these results are doubtful; see the notes after them.", "structure": {"cell": {"a": 4.301, "b": 6.064, "c": 12.837}, "sites": [["Sc", "2a", 0, 0, 0], ["Ru", "4h", 0, 0.2322, 0.5], ["Ru", "8l", 0, 0.2606, 0.1736], ["Ga", "2d", 0.5, 0, 0.5], ["Ga", "4i", 0, 0, 0.3311], ["Ga", "4j", 0.5, 0, 0.1571]], "relaxed_in": "r²SCAN", "starting_structure": "a guess, made by putting other elements into another crystal's structure, and relaxing or resizing it with learned potentials"}, "values": {"magnetic_order": "ferromagnetic", "kind_of_order_is_decided_in_this_method": false, "net_moment_μB_per_formula_unit": 1.75, "magnetisation_T": 0.12, "site_moments_μB": {"Sc": -0.03, "Ru1": 0.19, "Ru2": 0.34}, "spin_polarisation_at_fermi_level_percent": -34, "list_of_orders": [{"order": "parallel spins", "energy_meV_per_magnetic_atom": 0}, {"order": "no moments", "energy_meV_per_magnetic_atom": 4.0}]}, "ground_state": {"method": "r²SCAN", "program": "dft", "energy_above_hull_meV_per_atom": 0}, "notes_on_the_results": {"notes": ["By their coarse meshes of k-points, the list's energies can be several meV off.", "The polarisation is averaged over about 0.1 eV, and is negative since it favours the minority spin.", "Learned potentials relaxed some other structures of this formula and put them higher, and DFT didn't calculate them, so one may still be lower.", "The magnetic order is undecided, since the lowest states are too close to rank with confidence. One of them has no moments, and the values are for another. DFT often gives a metal weak moments that the real one lacks, so this one's may not be real.", "This is the lowest state found from 27 collinear starts. The list's distances and energies, per Ru, are from rougher runs with fewer k-points, on the structure relaxed from parallel spins. With the full k-points, and relaxed only where that promised a gain, the best other state lies 3.6 meV per Ru higher.", "The ground state leaves out spin–orbit coupling, which is strong on Ru, and can change or remove the moments, and with them the order and any gap."]}}